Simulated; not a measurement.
{"material": "amorphous As₅₉S₄₁", "family": "chalcogenide glasses", "design": {"Ge": 0, "As": 59, "Sb": 0, "Si": 0, "Ga": 0, "chalcogens": {"S": 100}}, "nominal_atomic_percent": {"As": 59, "S": 41.0}, "method": "One small cell of this glass, which a learned potential quenched from the melt. r²SCAN-D3 in the DFT code relaxed the atoms without spin, in a cell whose volume the potential had set, and HSE06 was run on the result. A gap lies between a cell's highest filled and lowest empty levels at Γ. The gap without tail states leaves about four orbitals per hundred atoms out of each band. The formation energy is from the elements' crystals, with no correction. The quench is many orders of magnitude faster than any real melt's, and the glass has no hydrogen or pores, so a deposited film may be denser or lighter. This composition may crystallise or unmix when it is really melted. In tests r²SCAN-D3 lowered the potential's resting cells by 20 to 75 meV/atom, so the potential's structures are approximate.", "check_against_measurements": "None of these values has been checked against measurements.", "atoms_in_the_cell": {"As": 46, "S": 32}, "shows_crystalline_order": false, "formation_energy_ev_per_atom": -0.001, "r2scan_gap_ev": 0.904, "r2scan_gap_without_tail_states_ev": 1.673, "hse06_gap_ev": 1.334, "hse06_gap_without_tail_states_ev": 2.167, "relaxation": {"converged": true, "steps": 21, "energy_change_ev": -1.603, "largest_force_left_ev_per_angstrom": 0.027}, "structure_from_the_learned_potential": {"cubic_cell_side_angstrom": 12.91, "positions_angstrom": {"As": [[1.439, 10.159, 5.558], [12.077, 4.858, 2.076], [3.025, 6.838, 4.984], [11.201, 8.355, 7.623], [1.737, 3.035, 10.993], [5.728, 5.32, 11.962], [5.03, 1.849, 11.015], [12.431, 10.394, 4.044], [10.505, 10.3, 8.909], [10.228, 2.814, 10.314], [9.179, 9.236, 10.737], [4.302, 3.782, 6.086], [7.447, 11.856, 5.709], [3.373, 8.595, 9.907], [2.644, 12.301, 4.953], [10.4, 4.485, 8.357], [9.12, 2.263, 5.799], [8.935, 10.917, 3.945], [10.528, 9.313, 5.24], [7.981, 2.627, 0.015], [8.539, 4.557, 2.886], [8.013, 10.109, 0.887], [5.524, 6.728, 4.438], [5.551, 3.101, 0.211], [0.157, 8.858, 11.553], [0.169, 1.162, 4.065], [12.756, 2.357, 12.546], [9.399, 0.025, 6.852], [10.84, 8.109, 12.259], [4.532, 11.015, 7.433], [6.342, 9.807, 8.804], [7.548, 2.669, 7.707], [6.396, 6.764, 1.003], [7.989, 0.237, 12.033], [11.784, 11.563, 0.899], [2.668, 8.997, 3.726], [10.726, 7.187, 3.879], [12.533, 10.92, 10.231], [0.956, 10.193, 0.583], [0.565, 8.592, 2.461], [5.635, 1.627, 6.457], [0.303, 4.702, 4.313], [0.941, 3.986, 7.701], [3.957, 7.859, 0.453], [8.891, 7.329, 7.667], [10.43, 9.516, 1.304]], "S": [[11.215, 12.058, 11.679], [12.447, 6.618, 5.255], [1.294, 0.856, 6.02], [7.424, 9.52, 3.032], [8.798, 6.023, 1.235], [6.646, 0.764, 4.572], [5.108, 7.918, 8.596], [10.503, 3.347, 2.668], [4.265, 3.992, 8.365], [0.895, 2.155, 9.099], [0.817, 3.434, 1.343], [9.09, 5.923, 4.719], [5.802, 12.743, 11.695], [2.648, 5.234, 8.604], [8.183, 3.634, 10.918], [2.272, 5.413, 3.421], [4.657, 9.234, 11.719], [12.434, 5.358, 8.807], [2.935, 1.215, 11.58], [4.582, 0.301, 8.032], [5.464, 5.411, 2.56], [3.553, 5.948, 12.239], [8.222, 0.712, 8.683], [3.014, 10.694, 9.085], [11.352, 12.719, 4.453], [8.126, 12.346, 1.253], [6.159, 5.019, 5.815], [11.063, 3.031, 6.745], [1.631, 12.707, 2.954], [7.795, 9.289, 7.135], [8.641, 7.21, 9.913], [11.352, 4.011, 11.873]]}}, "structure_relaxed_by_dft": {"cubic_cell_side_angstrom": 12.91, "positions_angstrom": {"As": [[1.473, 10.049, 5.401], [12.099, 4.734, 2.186], [3.002, 6.924, 4.824], [11.035, 8.481, 7.476], [1.718, 2.914, 11.253], [5.804, 5.296, 11.977], [4.969, 1.807, 11.173], [12.524, 10.355, 3.817], [10.404, 10.396, 8.859], [10.484, 2.924, 10.413], [9.075, 9.381, 10.69], [4.365, 3.497, 5.947], [7.982, 11.932, 6.005], [3.358, 8.632, 9.897], [2.481, 12.28, 5.009], [10.534, 4.674, 8.528], [9.023, 2.58, 5.993], [9.046, 10.949, 3.979], [10.609, 9.278, 5.063], [8.137, 2.606, 12.812], [8.573, 4.53, 2.847], [7.91, 10.301, 1.011], [5.492, 6.71, 4.372], [5.749, 3.105, 0.282], [12.869, 8.765, 11.519], [0.034, 1.375, 4.651], [12.689, 2.33, 12.676], [10.019, 0.392, 6.568], [10.591, 8.166, 12.203], [4.549, 10.887, 7.27], [6.301, 9.545, 8.527], [7.64, 2.504, 8.132], [6.193, 6.934, 0.944], [7.992, 0.186, 11.977], [11.737, 11.576, 0.788], [2.769, 9.074, 3.537], [10.648, 7.161, 3.755], [12.523, 10.75, 10.08], [0.839, 10.161, 0.47], [0.602, 8.549, 2.392], [5.889, 1.516, 6.549], [0.475, 4.829, 4.328], [0.896, 3.814, 7.897], [3.791, 7.689, 0.254], [8.829, 7.254, 7.581], [10.33, 9.612, 1.253]], "S": [[11.521, 12.188, 11.537], [12.435, 6.7, 5.164], [1.127, 0.484, 6.451], [7.34, 9.75, 3.159], [8.868, 5.774, 1.127], [6.654, 0.467, 4.742], [4.8, 7.851, 8.349], [10.549, 3.311, 2.939], [4.174, 3.598, 8.219], [0.763, 2.1, 9.369], [0.774, 3.224, 1.587], [8.966, 6.053, 4.673], [5.779, 12.723, 11.791], [2.744, 5.02, 8.485], [8.415, 3.738, 10.885], [2.318, 5.548, 3.198], [4.798, 9.041, 11.586], [12.59, 5.498, 8.827], [2.922, 1.138, 11.902], [4.692, 0.191, 7.907], [5.443, 5.482, 2.491], [3.549, 5.738, 12.077], [8.348, 0.678, 9.021], [3.072, 10.729, 8.978], [11.011, 0.147, 4.487], [8.189, 12.516, 1.331], [6.028, 5.014, 5.794], [10.991, 3.503, 6.664], [1.371, 0.236, 3.205], [7.425, 8.875, 6.708], [8.453, 7.395, 9.779], [11.594, 4.169, 11.957]]}}, "run_times": ["a learned potential's quench at 0.5 K/ps in LAMMPS, 4 melts to a run, 4 runs (400 atoms): 6,745 to 6,798 s each on 4 vCPUs (AMD EPYC).", "a learned potential's quench of 6 small cells in LAMMPS (81 atoms): 228 s on 4 vCPUs (AMD EPYC).", "r²SCAN-D3 relaxation, 6 runs (78 to 81 atoms): 193 to 311 s each on 16 vCPUs (AMD EPYC, Intel Xeon).", "r²SCAN-D3 single point, 6 runs (78 to 81 atoms): 12 to 17 s each on 16 vCPUs (AMD EPYC, Intel Xeon).", "HSE06 single point, 6 runs (78 to 81 atoms): 32 to 64 s each on 16 vCPUs (AMD EPYC)."]}